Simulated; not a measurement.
{"formula": "Rb3Na2AuSb2", "space_group": "R-3m", "property": "band gap", "method": {"name": "HSE06, without phonons or spin–orbit coupling, but for the values that name the coupling", "program": "dft", "known_error": "In our tests on 150 semiconductors to which it gave 1 to 4 eV, HSE06 missed the measured gap by 0.3 eV on average, and was up to about 1 eV too narrow in ionic ones."}, "notes": ["The change that spin–orbit coupling makes to the gap is from HSE06 made self-consistent with it.", "In our tests on 16 gaps under 4 eV, HSE06 with the coupling was 0.2 eV narrower than measured on average, and it can be 1 eV narrower in an ionic crystal.", "Coordinates of k are in the reciprocal axes of the conventional cell."], "structure": {"cell": {"a": 5.751, "c": 28.078}, "sites": [["Rb", "3a", 0, 0, 0], ["Rb", "6c", 0, 0, 0.1348], ["Na", "6c", 0, 0, 0.2843], ["Au", "3b", 0, 0, 0.5], ["Sb", "6c", 0, 0, 0.405]], "relaxed_in": "r²SCAN+rVV10", "starting_structure": "a guess, made by putting other elements into another crystal's structure, and relaxing or resizing it with learned potentials"}, "values": {"band_gap_eV": 1.4, "gap_type": "indirect", "valence_top_at": "zone-boundary point k = (0, 0, 1.5)", "conduction_bottom_at": "Γ", "least_direct_gap_eV": 1.92, "least_direct_gap_at": "Γ", "band_gap_with_spin_orbit_eV": 1.19, "least_direct_gap_with_spin_orbit_eV": 1.76}, "ground_state": {"method": "r²SCAN+rVV10", "program": "dft", "energy_above_hull_meV_per_atom": 0, "band_gap_eV": 1.27, "band_gap_with_spin_orbit_eV": 1.08, "magnetic_order": "none"}, "run_times": {"this_property": ["HSE06 single point with band energies, 2 runs (8 atoms): 14 s (16 k-points, bands at 1 k-point) and 33 s (64 k-points, bands at 4 k-points) on 16 vCPUs (Intel Xeon).", "HSE06+SOC single point with band energies (8 atoms, 16 k-points, bands at 1 k-point): 40 s on 16 vCPUs (Intel Xeon).", "Together these used 23 vCPU-minutes."]}}